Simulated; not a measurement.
{"formula": "La3NiCu3", "space_group": "Imm2", "property": "orbital make-up of the electronic states", "method": {"name": "r²SCAN, with Löwdin's projections of the states", "program": "our DFT code", "known_error": "In our tests on 61 crystals, our DFT code and VASP agreed within 0.05 eV on a centre and 1 point on a share nine times in ten, but another choice of orbitals often changes a share by 10 to 60% of itself, and typically moves a centre by 0.1 eV, or by 0.3 for an early metal's d and 0.7 for a metal's p."}, "notes": ["Our DFT code projects the states on free atoms' orbitals, made orthogonal by Löwdin's method, and our own script averages over energy, so counts and shares are approximate.", "A shell's centre is the mean energy of the middle 80% of its filled states, over all its element's atoms, and its marks are the means around their 10% and 90% points. Its count includes its share of the bonds, so a formally empty shell has one too.", "Energies are from the Fermi level, and states are counted down to −12 eV, or −17 for La 5d. A shell may have gaps between its marks, so its centre is a mean and needn't be a level. Weight in a distant band can pull a mark far out, and the centre too.", "Densities of states are of both spins, and are converged to about 5%, except beside narrow peaks and in dips. Those at the Fermi level are averaged over about 0.1 eV, so beside a steep edge they take in its tail.", "The rest of the states lies in shells that aren't named, such as most elements' outer s, or in no orbital, as between the atoms. Most metals' empty p shells aren't projected on, so their neighbours' counts and shares take in part of that weight.", "The d shell of La is wide enough to take in part of the neighbours' states, so its weight in the filled states and at the Fermi level can be too high.", "The f shell of La is empty in the free atom, so its count is mixed in from other states, and its weight in the filled states and at the Fermi level depends much on the projection."], "structure": {"cell": {"a": 3.902, "b": 4.398, "c": 18.711}, "sites": [["La", "2a", 0, 0, 0], ["La", "2a", 0, 0, 0.3549], ["La", "2b", 0, 0.5, 0.1706], ["Ni", "2b", 0, 0.5, 0.6063], ["Cu", "2a", 0, 0, 0.5406], ["Cu", "2a", 0, 0, 0.8067], ["Cu", "2b", 0, 0.5, 0.7354]], "relaxed_in": "r²SCAN", "starting_structure": "a guess, made by putting other elements into a known structure and scaling its cell"}, "values": {"filled_shells": {"La 5d": {"electrons_per_atom": 2.3, "centre_eV": -1.92, "lower_mark_eV": -4.2, "upper_mark_eV": -0.2}, "La 4f": {"electrons_per_atom": 0.2, "centre_eV": -1.72, "lower_mark_eV": -3.6, "upper_mark_eV": -0.2}, "Ni 3d": {"electrons_per_atom": 8.9, "centre_eV": -1.78, "lower_mark_eV": -3.0, "upper_mark_eV": -1.1}, "Cu 3d": {"electrons_per_atom": 9.7, "centre_eV": -3.23, "lower_mark_eV": -3.7, "upper_mark_eV": -2.5}}, "states_at_the_fermi_level_per_eV_per_atom": 0.79, "mean_states_per_eV_per_atom_in_ranges_from_the_fermi_level": {"−1.5 to 0 eV": 0.7, "−0.3 to 0 eV": 0.73, "0 to 0.3 eV": 0.83, "0 to 1.5 eV": 1.08}, "shares_at_the_fermi_level_percent": {"La 5d": 63, "La 4f": 6, "Ni 3d": 6, "Cu 3d": 4, "the rest": 21}, "states_at_the_fermi_level_per_eV_per_atom_of_its_element": {"La 5d": 1.16, "La 4f": 0.1, "Ni 3d": 0.31, "Cu 3d": 0.08}}, "ground_state": {"method": "r²SCAN", "program": "our DFT code", "energy_above_hull_meV_per_atom": 16, "magnetic_order": "none"}, "notes_on_the_results": {"notes": ["Within 1.5 eV of the Fermi level the density of states, per eV and atom and averaged over about 0.1 eV, is highest (1.42) at the lower end of that range. Within 1.5 eV of the Fermi level it is lowest (0.36) at −1.20 eV."]}, "run_times": {"this_property": ["Our DFT code, r²SCAN single point with density of states (7 atoms, 9×9×9 k-mesh, 17×17×17 k-mesh for the density of states): 56 s on 16 vCPUs (AMD EPYC)."]}}